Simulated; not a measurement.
{"property": "energy of slip along a plane", "host": "Pd", "host_structure": "fcc", "slip": "slip by 1/6[1 1 -2] on (1 1 1)", "condition": "+2% of biaxial strain", "series": ["The slip by 1/6[1 1 -2] on (1 1 1) in fcc Pd, by biaxial strain"], "definition": "It's the generalised stacking-fault energy: the excess over the perfect crystal, for each unit of area, as the crystal above a plane slips on that below. Its highest value is the unstable fault energy, and isn't a dislocation's Peierls barrier. On the straight path the atoms and the cell relax only along the normal. No atom relaxes along the vector, and the plane keeps its smallest cell, so a lower route may exist. The strain lies in the fault's plane, and the crystal is free along the normal.", "method": "r²SCAN, with plane waves and PAW, in a leaning periodic cell of 10 atoms with no vacuum, and one slip plane in its 22 Å. The learned potential PET-MAD mapped 77 shifts, up to 0.6 Å to either side of the straight path, in the unstrained neutral crystal. It found no route over 4% lower, and r²SCAN's top fell by under 2% when it was shaken and freed sideways. The plane waves faded out smoothly about a cutoff of 390 eV, with Gaussian smearing of 0.2 eV, and energies are taken to zero width. It was relaxed on 16×16×2 (generalised) k-points, and its energy is on 30×30×4 (generalised). r²SCAN gives the perfect crystal a moment of up to 0.39 μB an atom, though it isn't a magnet, so every run was without spin. PBEsol, RPBE and LDA repeated the highest points and the end as single points on r²SCAN's structures, at 360, 360 and 360 eV. The structures were scaled by 0.992 for PBEsol, 1.018 for RPBE and 0.982 for LDA, which brings the pure host to that functional's own volume. There is no spin–orbit coupling, and no vibration or temperature. Neighbours are listed out to 3.37 Å, or to 1.22 times the nearest one's distance if that is more.", "known_errors": "The energy of slip hasn't been checked against measurements. Cells half as long again moved six curves' tops by 0.3% on average. A search on a wider grid, with about four times the points, found no lower unbroken path for any of 20 curves drawn at random. The effect of strain or of carriers hasn't been checked against measurements.", "geometry_r2SCAN": {"vector_in_the_printed_cells_ang": [1.41, 0.814, 0.0], "its_length_ang": 1.628, "gap_between_the_atomic_planes_ang": 2.214}, "straight_path": {"highest_energy_mJ_per_m2": {"r2SCAN": 263, "PBEsol": 289, "RPBE": 221, "LDA": 311}, "agreement": "The methods agree on the sign. They span 90, or 33% of their mean size.", "its_share_of_the_vector": 0.6, "steepest_slope_r2SCAN_GPa": 4.32, "curve_r2SCAN": {"share_of_the_vector": [0.1, 0.2, 0.3, 0.4, 0.5, 0.6, 0.7, 0.8, 0.9, 1.0], "energy_mJ_per_m2": [27.6, 89.7, 158, 216, 252, 263, 252, 226, 197, 183], "restoring_stress_GPa": [3.05, 4.21, 3.94, 2.83, 1.36, -0.16, -1.41, -2.06, -1.7, 0.0], "expansion_along_the_normal_ang": [0.01, 0.03, 0.06, 0.08, 0.08, 0.08, 0.07, 0.06, 0.04, 0.04], "shortest_distance_across_the_plane_ang": ["Pd–Pd 2.71", "Pd–Pd 2.69", "Pd–Pd 2.69", "Pd–Pd 2.68", "Pd–Pd 2.69", "Pd–Pd 2.69", "Pd–Pd 2.70", "Pd–Pd 2.71", "Pd–Pd 2.73", "Pd–Pd 2.77"]}, "at_the_highest_point_r2SCAN": {"on_the_coarser_mesh_mJ_per_m2": 271, "nearest_inequivalent_atoms": [{"element": "Pd", "height_ang": -3.36, "neighbours_ang": "3 Pd at 2.747, 3 Pd at 2.755, 6 Pd at 2.820", "bader_charge_e": 0.0}, {"element": "Pd", "height_ang": -1.14, "neighbours_ang": "2 Pd at 2.690, 3 Pd at 2.755, 6 Pd at 2.820, 1 Pd at 3.227", "bader_charge_e": 0.0}], "cell_ang": [[2.82, 0.0, 0.0], [1.41, 2.442, 0.0], [-0.564, 1.302, 22.222]], "atoms_ang": ["Pd 1.410 0.814 1.065", "Pd 2.820 1.628 3.279", "Pd 1.410 2.442 5.492", "Pd 1.410 0.814 7.705", "Pd 2.820 1.628 9.927", "Pd 2.256 2.931 12.212", "Pd 2.256 1.302 14.434", "Pd 0.846 2.117 16.647", "Pd 2.256 2.931 18.860", "Pd 2.256 1.302 21.074"]}}, "energy_at_the_straight_path's_end_mJ_per_m2": {"r2SCAN": 183, "PBEsol": 183, "RPBE": 141, "LDA": 200}, "perfect_crystal_r2SCAN": {"space_group": "Fm-3m (225)", "unstrained_cell_to_which_the_indices_refer": {"a_ang": 3.91, "b_ang": 3.91, "c_ang": 3.91, "alpha": 90.0, "beta": 90.0, "gamma": 90.0}, "bulk_modulus_at_fixed_shape_and_sites_GPa": 184, "stress_xx_yy_zz_GPa_tension_positive": [4.8, 4.8, 0.0], "atoms": [{"element": "Pd", "neighbours_ang": "6 Pd at 2.748, 6 Pd at 2.820", "bader_charge_e": 0.0}]}, "run_times": ["r²SCAN relaxation of the perfect crystal, in the DFT code (1 atoms): 13 s on 8 vCPUs (AMD EPYC).", "a search of paths of slip on the learned potential PET-MAD (6 atoms): 13 s on 16 vCPUs (AMD EPYC).", "r²SCAN single points of the perfect crystal, in the DFT code (10 atoms): 165 s on 8 vCPUs (Intel Xeon).", "r²SCAN relaxations and single points along a slip, in the DFT code, 2 runs (10 atoms): 278 to 1,291 s each on 16 vCPUs (Intel Xeon 6975P-C).", "PBEsol search for the perfect crystal's volume, in the DFT code (1 atoms): 3 s on 8 vCPUs (AMD EPYC).", "PBEsol single points on r²SCAN's structures, in the DFT code (10 atoms): 58 s on 16 vCPUs (AMD EPYC 9755).", "RPBE search for the perfect crystal's volume, in the DFT code (1 atoms): 6 s on 8 vCPUs (AMD EPYC).", "RPBE single points on r²SCAN's structures, in the DFT code (10 atoms): 31 s on 16 vCPUs (AMD EPYC).", "LDA search for the perfect crystal's volume, in the DFT code (1 atoms): 5 s on 8 vCPUs (AMD EPYC).", "LDA single points on r²SCAN's structures, in the DFT code (10 atoms): 51 s on 16 vCPUs (Intel Xeon)."]}